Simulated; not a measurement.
{"property": "segregation of a dopant, solute or vacancy to a planar fault", "host": "GaN", "host_structure": "wurtzite", "fault": "inversion domain boundary of the type IDB* on (1 0 -1 0)", "guest": "As on a site of N, neutral", "series": ["Guests on sites of N at the inversion domain boundary of the type IDB* on (1 0 -1 0) in wurtzite GaN"], "definition": "A segregation energy is that of the cell with the guest at a site, less that with it at the reference, 7.4 Å from the fault's middle. A negative one means that the fault binds the guest. The two elements change places across the boundary, and one side is shifted by c/2, so that as built no like atoms bond. The record is for this charge alone, which needn't be the stable one.", "method": "r²SCAN, with plane waves and PAW, in a fixed periodic cell of 288 sites, in which the faults lie 17 Å apart and the guest 9.6 Å from its images. The learned potential PET-MAD, which knows no charge, relaxed 24 starts, with the guest or its neighbours pushed off each site. r²SCAN relaxed every atom, from each ideal site, shaken and without symmetry. The plane waves faded out smoothly about a cutoff of 510 eV, with Gaussian smearing of 0.01 eV, and energies are taken to zero width. The k-mesh was 2×2×1, shifted off Γ. The DFT code's search for lower electronic states ran on each final structure, and included magnetic ones. HSE06 and PBEsol repeated the main sites as single points on r²SCAN's structures, at 480 and 480 eV. The structures were scaled by 1.000 for PBEsol, which brings the pure host to that functional's own volume. There is no spin–orbit coupling, and no vibration or temperature. Neighbours are listed out to 2.37 Å, or to 1.22 times the nearest one's distance if that is more.", "known_errors": "No segregation energy has been checked against a measurement. Wider or longer cells moved ten guests' energies by 0.003 eV (3%) on average, and at most by 0.019. A search with about three times the starts, and harder shakes, changed one of 32 cases drawn at random by over 0.01 eV: an interstitial H, by 0.08. None of those guests had a lone pair.", "segregation_energy_on_the_site_nearest_the_fault's_middle_eV": {"r2SCAN": 0.182, "HSE06": 0.206, "PBEsol": 0.155}, "agreement": "The methods agree on the sign. They span 0.051, or 28% of their mean size.", "lowest_site_near_the_fault": {"height_ang": -3.7, "segregation_energy_eV": {"r2SCAN": -0.024, "HSE06": -0.025, "PBEsol": -0.023}}, "sites": [{"height_ang": -0.97, "segregation_energy_eV": {"r2SCAN": 0.182, "HSE06": 0.206, "PBEsol": 0.155}, "r2SCAN": {"without_the_guest": {"neighbours_ang": "2 Ga at 1.925, 1 Ga at 1.948, 1 Ga at 1.982", "bader_charge_e": -1.68}, "neighbours_ang": "2 Ga at 2.233, 1 Ga at 2.254, 1 Ga at 2.326", "move_off_the_site_ang": 0.18, "bader_charge_e": -1.07, "gap_on_a_mesh_that_misses_the_band_edges_eV": 2.94}}, {"height_ang": -1.87, "segregation_energy_eV": {"r2SCAN": 0.114, "HSE06": 0.123, "PBEsol": 0.119}, "r2SCAN": {"without_the_guest": {"neighbours_ang": "2 Ga at 1.928, 1 Ga at 1.945, 1 Ga at 1.953", "bader_charge_e": -1.67}, "neighbours_ang": "2 Ga at 2.233, 1 Ga at 2.254, 1 Ga at 2.267", "move_off_the_site_ang": 0.06, "bader_charge_e": -1.0, "gap_on_a_mesh_that_misses_the_band_edges_eV": 3.04}}, {"height_ang": -3.7, "segregation_energy_eV": {"r2SCAN": -0.024, "HSE06": -0.025, "PBEsol": -0.023}, "r2SCAN": {"without_the_guest": {"neighbours_ang": "2 Ga at 1.944, 1 Ga at 1.950, 1 Ga at 1.955", "bader_charge_e": -1.67}, "neighbours_ang": "2 Ga at 2.248, 2 Ga at 2.265", "move_off_the_site_ang": 0.04, "bader_charge_e": -1.03, "gap_on_a_mesh_that_misses_the_band_edges_eV": 3.02}}, {"height_ang": -4.62, "segregation_energy_eV": {"r2SCAN": 0.003}, "r2SCAN": {"without_the_guest": {"neighbours_ang": "3 Ga at 1.945, 1 Ga at 1.955", "bader_charge_e": -1.67}, "neighbours_ang": "2 Ga at 2.247, 1 Ga at 2.257, 1 Ga at 2.263", "move_off_the_site_ang": 0.04, "bader_charge_e": -1.02, "gap_on_a_mesh_that_misses_the_band_edges_eV": 3.06}}, {"height_ang": -6.46, "segregation_energy_eV": {"r2SCAN": -0.003}, "r2SCAN": {"without_the_guest": {"neighbours_ang": "3 Ga at 1.946, 1 Ga at 1.953", "bader_charge_e": -1.67}, "neighbours_ang": "2 Ga at 2.247, 1 Ga at 2.256, 1 Ga at 2.263", "move_off_the_site_ang": 0.04, "bader_charge_e": -1.02, "gap_on_a_mesh_that_misses_the_band_edges_eV": 3.04}}, {"height_ang": -7.37, "role": "the reference", "stands_at_eV": 0.0, "r2SCAN": {"without_the_guest": {"neighbours_ang": "3 Ga at 1.945, 1 Ga at 1.954", "bader_charge_e": -1.67}, "neighbours_ang": "2 Ga at 2.247, 1 Ga at 2.256, 1 Ga at 2.263", "move_off_the_site_ang": 0.04, "bader_charge_e": -1.02, "gap_on_a_mesh_that_misses_the_band_edges_eV": 3.05}}], "relaxation_volume_at_the_reference_from_the_cell's_pressure_r2SCAN_ang3": 17.3, "clean_fault_r2SCAN": {"energy_mJ_per_m2": 323, "expansion_along_the_normal_ang": 0.044, "volume_for_each_site_ang3": 11.41}, "perfect_crystal_r2SCAN": {"space_group": "P6_3mc (186)", "unstrained_cell_to_which_the_indices_refer": {"a_ang": 3.184, "b_ang": 3.184, "c_ang": 5.184, "alpha": 90.0, "beta": 90.0, "gamma": 120.0}, "bulk_modulus_at_fixed_shape_and_sites_GPa": 197, "unstrained_gap_eV": 2.37}, "structures_r2SCAN": {"about": "The atoms are those nearest the guest, in Å from it, with z along the fault's normal.", "cell_ang": [[9.551, 0.0, 0.0], [0.0, 10.369, 0.0], [0.0, 0.0, 33.174]], "at_a_height_of_-0.97_ang": ["As 0.000 0.000 0.000", "Ga -1.847 -0.584 -1.110", "Ga 1.847 -0.584 -1.110", "Ga 0.000 0.360 2.225", "Ga 0.000 2.326 -0.009", "Ga 0.000 -2.980 -0.093", "N 0.000 2.325 1.975", "N -1.654 -2.511 -1.028", "N 1.654 -2.511 -1.028", "N 3.241 0.174 -0.054", "N -3.242 0.174 -0.054", "N -1.640 0.157 -2.881", "N 1.640 0.157 -2.881", "N -1.639 -0.361 2.904", "N 1.638 -0.361 2.904", "N -1.610 2.828 -0.962", "N 1.610 2.828 -0.962", "N 0.000 -2.944 1.874"], "at_the_reference": ["As 0.000 0.000 0.000", "Ga 1.811 -0.771 1.085", "Ga -1.811 -0.771 1.085", "Ga 0.000 -0.772 -2.119", "Ga 0.000 2.263 0.016", "Ga 0.000 -3.211 0.015", "N 3.238 -0.026 0.020", "N -3.238 -0.026 0.020", "N 0.000 2.659 -1.884", "N 1.636 2.662 0.971", "N -1.636 2.662 0.971", "N 1.632 -0.032 -2.848", "N -1.632 -0.032 -2.848", "N 0.000 -2.699 -1.890", "N 1.638 -2.699 0.976", "N 1.642 -0.029 2.867", "N -1.638 -2.699 0.976", "N -1.642 -0.029 2.867"]}, "run_times": ["r²SCAN relaxation of the perfect crystal, in the DFT code (4 atoms): 12 s on 8 vCPUs (AMD EPYC).", "a search of a boundary's structures on the learned potential PET-MAD (48 atoms): 48 s on 16 vCPUs (AMD EPYC).", "r²SCAN relaxation of a fault, with single points of it and of the perfect crystal, in the DFT code (48 atoms): 442 s on 16 vCPUs (AMD EPYC).", "a search of a guest's sites and forms on the learned potential PET-MAD (288 atoms): 329 s on 16 vCPUs (AMD EPYC).", "r²SCAN runs of the wide cell without a guest, in the DFT code, 2 runs (288 atoms): 24 to 311 s each on 16 vCPUs (AMD EPYC, Intel Xeon).", "r²SCAN relaxation and single point of a guest at one site, in the DFT code, 6 runs (288 atoms): 690 to 1,513 s each on 16 vCPUs (AMD EPYC, Intel Xeon).", "HSE06 single points on r²SCAN's structures, in the DFT code (288 atoms): 12,292 s on 60 vCPUs (Intel Xeon).", "PBEsol search for the perfect crystal's volume, in the DFT code (4 atoms): 4 s on 8 vCPUs (AMD EPYC).", "PBEsol single points on r²SCAN's structures, in the DFT code, 4 runs (288 atoms): 315 to 774 s each on 16 vCPUs (AMD EPYC, AMD EPYC 9755, Intel Xeon, Intel Xeon 6975P-C)."]}